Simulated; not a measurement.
{"series": "Paramagnetic pairs with N on a site of O in monoclinic ZrO₂, at the charge +3", "what_changes": "its partner (a small v is a vacancy)", "about": "These values are gathered from the members' own records, and the series may have further members that aren't given here. A pair of members is compared in the methods that have both. The methods disagree on it if two put it in opposite orders, each by more than any stated margin, and it's otherwise too close to tell if one is within that margin. Signs are counted likewise. A percentage is null where the mean size is within the margin. Agreement between methods doesn't show that they're right.", "quantities": [{"quantity": "the principal hyperfine coupling of ¹⁷O, for the shell and along the axis where it's largest in HSE06, in MHz", "methods_and_checks": ["These are calculated by DFT in VASP, in HSE06, a dielectric-dependent PBE0, r²SCAN and PBEsol, all at HSE06's static structure, with no spin–orbit coupling. Even in the hybrids, a small isotropic part can be off by tens of per cent or more for that reason, as each record's tests on radicals show. Each cell has one k-point. For the same spin density a coupling goes as 1/S. Against measured couplings, HSE06's median error in size was 7% for nuclei other than transition-metal guests' own, which passed our check, and 39% for those, which missed it: d³ and d⁵ ions were too small, and the d⁷ and d⁸ ions of Co, Ni and Cu too large."], "members": [{"member": "Al_Zr, S = 1/2", "note": "on site 2 of O's 2 kinds (3 Zr at a mean 2.09 Å in the crystal); a small coupling of Zr is rough", "HSE06": -110.0, "DD-PBE0": -107.0, "r²SCAN": -118.0, "PBEsol": -90.3}, {"member": "Cl_O, S = 1/2", "note": "on site 2 of O's 2 kinds (3 Zr at a mean 2.09 Å in the crystal) and site 2 of O's 2 kinds (3 Zr at a mean 2.09 Å in the crystal); a small coupling of Zr is rough", "HSE06": -62.0, "DD-PBE0": -61.2, "r²SCAN": -71.9, "PBEsol": -56.2}, {"member": "Ga_Zr, S = 1/2", "note": "on site 2 of O's 2 kinds (3 Zr at a mean 2.09 Å in the crystal); a small coupling of Zr is rough", "HSE06": -111.0, "DD-PBE0": -108.0, "r²SCAN": -119.0, "PBEsol": -90.6}, {"member": "La_Zr, S = 1/2", "note": "on site 2 of O's 2 kinds (3 Zr at a mean 2.09 Å in the crystal); a small coupling of Zr is rough", "HSE06": -72.8, "DD-PBE0": -71.2, "r²SCAN": -81.2, "PBEsol": -62.1}, {"member": "N_O, S = 1/2", "note": "on site 2 of O's 2 kinds (3 Zr at a mean 2.09 Å in the crystal) and site 2 of O's 2 kinds (3 Zr at a mean 2.09 Å in the crystal); a small coupling of Zr is rough", "HSE06": -7.59, "DD-PBE0": -7.68, "r²SCAN": -8.97, "PBEsol": -8.38}, {"member": "Y_Zr, S = 1/2", "note": "on site 2 of O's 2 kinds (3 Zr at a mean 2.09 Å in the crystal); a small coupling of Zr is rough", "HSE06": -87.2, "DD-PBE0": -85.3, "r²SCAN": -95.7, "PBEsol": -75.2}], "agreement": {"margin": 1.0, "all methods": {"on_each_member's_sign": {"agree": 6, "disagree": 0}, "on_each_pair's_order": {"agree": 14, "disagree": 0, "too_close_to_tell": 1}}, "DD-PBE0 against HSE06": {"on_each_member's_sign": {"agree": 6, "disagree": 0}, "on_each_pair's_order": {"agree": 14, "disagree": 0, "too_close_to_tell": 1}, "mean_difference": 1.7, "mean_absolute_difference_as_percent_of_the_mean_size": 2.3, "mean_absolute_difference_in_changes_between_members_as_percent_of_their_mean_size": 3.3}, "r²SCAN against HSE06": {"on_each_member's_sign": {"agree": 6, "disagree": 0}, "on_each_pair's_order": {"agree": 14, "disagree": 0, "too_close_to_tell": 1}, "mean_difference": -7.36, "mean_absolute_difference_as_percent_of_the_mean_size": 9.8, "mean_absolute_difference_in_changes_between_members_as_percent_of_their_mean_size": 6.6}, "PBEsol against HSE06": {"on_each_member's_sign": {"agree": 6, "disagree": 0}, "on_each_pair's_order": {"agree": 14, "disagree": 0, "too_close_to_tell": 1}, "mean_difference": 11.3, "mean_absolute_difference_as_percent_of_the_mean_size": 15.4, "mean_absolute_difference_in_changes_between_members_as_percent_of_their_mean_size": 22.1}}}, {"quantity": "the principal hyperfine coupling of ⁹¹Zr, for the shell and along the axis where it's largest in HSE06, in MHz", "methods_and_checks": ["These are calculated by DFT in VASP, in HSE06, a dielectric-dependent PBE0, r²SCAN and PBEsol, all at HSE06's static structure, with no spin–orbit coupling. Even in the hybrids, a small isotropic part can be off by tens of per cent or more for that reason, as each record's tests on radicals show. Each cell has one k-point. For the same spin density a coupling goes as 1/S. Against measured couplings, HSE06's median error in size was 7% for nuclei other than transition-metal guests' own, which passed our check, and 39% for those, which missed it: d³ and d⁵ ions were too small, and the d⁷ and d⁸ ions of Co, Ni and Cu too large."], "members": [{"member": "Al_Zr, S = 1/2", "note": "on site 2 of O's 2 kinds (3 Zr at a mean 2.09 Å in the crystal); a small coupling of Zr is rough", "HSE06": -25.9, "DD-PBE0": -26.3, "r²SCAN": -26.5, "PBEsol": -29.3}, {"member": "Cl_O, S = 1/2", "note": "on site 2 of O's 2 kinds (3 Zr at a mean 2.09 Å in the crystal) and site 2 of O's 2 kinds (3 Zr at a mean 2.09 Å in the crystal); a small coupling of Zr is rough", "HSE06": -25.3, "DD-PBE0": -25.2, "r²SCAN": -24.4, "PBEsol": -29.1}, {"member": "Ga_Zr, S = 1/2", "note": "on site 2 of O's 2 kinds (3 Zr at a mean 2.09 Å in the crystal); a small coupling of Zr is rough", "HSE06": -23.9, "DD-PBE0": -24.0, "r²SCAN": -24.4, "PBEsol": -27.1}, {"member": "La_Zr, S = 1/2", "note": "on site 2 of O's 2 kinds (3 Zr at a mean 2.09 Å in the crystal); a small coupling of Zr is rough", "HSE06": -20.2, "DD-PBE0": -21.2, "r²SCAN": -20.5, "PBEsol": -24.0}, {"member": "N_O, S = 1/2", "note": "on site 2 of O's 2 kinds (3 Zr at a mean 2.09 Å in the crystal) and site 2 of O's 2 kinds (3 Zr at a mean 2.09 Å in the crystal); a small coupling of Zr is rough", "HSE06": 37.3, "DD-PBE0": 39.0, "PBEsol": 34.9}, {"member": "Y_Zr, S = 1/2", "note": "on site 2 of O's 2 kinds (3 Zr at a mean 2.09 Å in the crystal); a small coupling of Zr is rough", "HSE06": -18.6, "DD-PBE0": -19.0, "r²SCAN": -18.9, "PBEsol": -22.5}]}]}